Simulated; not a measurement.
{"subject": "Diffusion of H as an interstitial along the (101) twin boundary of NiSi (MnP type)", "series": ["Interstitials diffusing along the (101) twin boundary of NiSi (MnP type), in which the moving element changes", "Diffusion of H as an interstitial along grain boundaries of NiSi (MnP type), in which the boundary changes"], "method": "Plane-wave PAW r²SCAN, at a cutoff of 510 eV, with no spin–orbit coupling, zero-point energy, tunnelling or entropy. The periodic cell has 224 sites and one defect, 10.1 Å from its images. Its size is fixed, as are the atoms at its second boundary, 13.3 Å away. The perfect crystal's cell has 96 sites, and meshes that are about as dense. A learned potential proposed the defect's forms and the hops between them, some of several atoms at once, within about 4.5 Å of the boundary. An optimiser of ours then relaxed on r²SCAN's forces the forms that might be lowest, and the forms and saddles of the lowest routes, aiming at 0.03 eV/Å, on 4 k-points and with a Gaussian smearing of 0.25 eV. Those runs had no spin. Hops in which atoms pass from site to site in a ring round the cell, or that take an antisite about half its width from the rest of the defect, were left out. Each relaxed hop was traced from end to end, in steps that move no atom by more than about 0.7 Å, so a short one may have no points but its ends and its top. No frequencies were calculated. Each energy is a single point on 21 k-points, with a search for lower electronic states, extrapolated from a smearing of 0.15 eV. There the program solves a few k-points and interpolates to the rest, and the search's trials take a coarser mesh. The other methods are such single points on r²SCAN's deciding structures, on 21 k-points, scaled to their own volume of NiSi: PBEsol (480 eV, lengths × 0.9978) and RPBE (480 eV, lengths × 1.0162). Lengths, charges and moments are r²SCAN's. A route is a chain of hops that carries H on without end, at least partly along the named direction, and its migration barrier is its highest point over that defect's lowest form. Each migration barrier counts from the lowest state in its own cell, so where the boundary binds the mover it can have a higher one than the crystal and still carry more.", "known_errors": "In random cases without a gap, a second search, twice as hard and on another potential, changed the easiest direction's value by 0.03 eV on average (2% of the mean value), and by over 0.1 eV in 4 of 32, and the other direction's by 0.02 eV on average (1% of the mean value), and by over 0.1 eV in 3 of 32. In tests, mostly of metals' grain boundaries, a new search in a cell of about twice the area changed the easiest direction's value by 0.15 eV on average (8% of the mean value), and by over 0.1 eV in 7 of 12, and the other direction's by 0.13 eV on average (6% of the mean value), and by over 0.1 eV in 3 of 11. One ordered boundary or interface at 0 K isn't a real one, which is more disordered and has many routes.", "lab_check": "Too few measurements could be compared to pass or fail our migration barriers in conducting compounds. The mean error of r²SCAN was 1.56 eV for 3 loosely measured activation energies of guests in films of TiN (205% of their size, with all of ours too high). Such measurements disagree widely, and a film may have open gaps between its grains.", "clean_boundary": {"method": "r²SCAN", "crystal": "MnP type", "disorientation_deg": 85.01, "energy_J_m2": 0.573, "excess_volume_A": 0.15, "roomiest_hole_radius_A": 2.06, "roomiest_hole_radius_in_the_bulk_A": 1.93, "repeat_in_coincidence_cells": 2, "found_by": "A search of 978 trials on interatomic potentials, ranked by the learned PET-MAD, varied the grains' slide, the boundary's number of atoms and its repeat, at the crystal's composition. r²SCAN relaxed the lowest candidates, and this is the lowest of those that ended soundly, or the simplest that ties with it."}, "in_the_perfect_crystal": [{"defect": "H as an interstitial", "searched": {"PET-MAD": {"starts": 49, "forms": 7, "paths": 80}, "r²SCAN": {"forms": 1, "paths": 1, "further_tops_looked_at": 3}}, "forms": [{"form": "A", "H": {"neighbours_A": {"Ni": [1.67, 1.74, 1.74], "Si": [1.89, 2.0]}, "next_atom_beyond_those_A": 2.55, "Voronoi_volume_A3": 7.3, "Bader_charge_e": -0.3}, "over_the_lowest_form_eV": {"r²SCAN": 0.0}}], "main_hops": [{"hop": 1, "between_forms": ["A", "A"], "atoms_that_move_A": [["H", 2.07]], "H_at_the_top": {"neighbours_A": {"Ni": [1.53, 1.53]}, "next_atom_beyond_those_A": 1.83, "Voronoi_volume_A3": 8.0, "Bader_charge_e": -0.36}, "top_over_its_two_ends_eV": {"r²SCAN": [0.27, 0.27]}, "top_over_the_lowest_form_eV": {"r²SCAN": 0.27}}], "lowest_route_in_any_direction": {"hops_in_a_repeat": 2, "repeat_A": 3.34, "highest_hop": 1, "migration_barrier_eV": {"r²SCAN": 0.27, "PBEsol": 0.33, "RPBE": 0.26}}}], "at_the_boundary": [{"defect": "H as an interstitial", "searched": {"PET-MAD": {"starts": 142, "forms": 58, "paths": 673}, "r²SCAN": {"forms": 8, "paths": 8, "further_tops_looked_at": 38}}, "forms": [{"form": "A", "H": {"height_A": 0.57, "neighbours_A": {"Ni": [1.64, 1.85, 1.85], "Si": [2.07]}, "next_atom_beyond_those_A": 2.37, "Voronoi_volume_A3": 9.1, "Bader_charge_e": -0.23}, "atoms_between_sites": ["H", "Si"], "over_the_lowest_form_eV": {"r²SCAN": 0.0}}, {"form": "B", "H": {"height_A": 0.57, "neighbours_A": {"Ni": [1.64, 1.84, 1.86], "Si": [2.07]}, "next_atom_beyond_those_A": 2.37, "Voronoi_volume_A3": 9.0, "Bader_charge_e": -0.23}, "over_the_lowest_form_eV": {"r²SCAN": 0.0}}, {"form": "C", "H": {"height_A": 1.1, "neighbours_A": {"Ni": [1.66, 1.66], "Si": [1.84]}, "next_atom_beyond_those_A": 2.36, "Voronoi_volume_A3": 9.2, "Bader_charge_e": -0.34}, "over_the_lowest_form_eV": {"r²SCAN": 0.29}}, {"form": "D", "H": {"height_A": 0.95, "neighbours_A": {"Ni": [1.59, 1.59], "Si": [1.89, 1.91]}, "next_atom_beyond_those_A": 2.66, "Voronoi_volume_A3": 8.2, "Bader_charge_e": -0.37}, "over_the_lowest_form_eV": {"r²SCAN": 0.57}}, {"form": "E", "H": {"height_A": 0.95, "neighbours_A": {"Ni": [1.59, 1.59], "Si": [1.89, 1.91]}, "next_atom_beyond_those_A": 2.66, "Voronoi_volume_A3": 8.2, "Bader_charge_e": -0.37}, "over_the_lowest_form_eV": {"r²SCAN": 0.57}}, {"form": "F", "H": {"height_A": 0.75, "neighbours_A": {"Ni": [1.58, 1.73], "Si": [1.86]}, "next_atom_beyond_those_A": 2.25, "Voronoi_volume_A3": 10.1, "Bader_charge_e": -0.26}, "atoms_between_sites": ["H", "Si"], "host_atoms_well_off_their_sites": 1, "over_the_lowest_form_eV": {"r²SCAN": 0.7}}, {"form": "G", "H": {"height_A": 0.31, "neighbours_A": {"Ni": [1.57, 1.62], "Si": [1.8, 1.89]}, "next_atom_beyond_those_A": 2.31, "Voronoi_volume_A3": 7.0, "Bader_charge_e": -0.41}, "over_the_lowest_form_eV": {"r²SCAN": 0.92}}], "main_hops": [{"hop": 1, "between_forms": ["B", "C"], "atoms_that_move_A": [["H", 1.88]], "H_at_the_top": {"height_A": 0.69, "neighbours_A": {"Ni": [1.59, 2.13, 2.14], "Si": [1.83]}, "next_atom_beyond_those_A": 2.54, "Voronoi_volume_A3": 9.2, "Bader_charge_e": -0.3}, "top_over_its_two_ends_eV": {"r²SCAN": [0.41, 0.13]}, "top_over_the_lowest_form_eV": {"r²SCAN": 0.41}}, {"hop": 2, "between_forms": ["D", "A"], "atoms_that_move_A": [["H", 1.73]], "H_at_the_top": {"height_A": 0.95, "neighbours_A": {"Ni": [1.59, 1.59], "Si": [1.89, 1.91]}, "next_atom_beyond_those_A": 2.66, "Voronoi_volume_A3": 8.2, "Bader_charge_e": -0.37}, "top": "Its higher end, as no barrier was found between the two.", "top_over_its_two_ends_eV": {"r²SCAN": [0.0, 0.57]}, "top_over_the_lowest_form_eV": {"r²SCAN": 0.57}}, {"hop": 3, "between_forms": ["E", "A"], "atoms_that_move_A": [["H", 1.73]], "H_at_the_top": {"height_A": 0.95, "neighbours_A": {"Ni": [1.59, 1.59], "Si": [1.89, 1.91]}, "next_atom_beyond_those_A": 2.66, "Voronoi_volume_A3": 8.2, "Bader_charge_e": -0.37}, "top": "Its higher end, as no barrier was found between the two.", "top_over_its_two_ends_eV": {"r²SCAN": [0.0, 0.57]}, "top_over_the_lowest_form_eV": {"r²SCAN": 0.57}}, {"hop": 4, "between_forms": ["F", "B"], "atoms_that_move_A": [["H", 1.62], ["Si", 0.83]], "H_at_the_top": {"height_A": 0.67, "neighbours_A": {"Ni": [1.54, 1.98], "Si": [1.82]}, "next_atom_beyond_those_A": 2.31, "Voronoi_volume_A3": 10.3, "Bader_charge_e": -0.28}, "top_over_its_two_ends_eV": {"r²SCAN": [0.02, 0.71]}, "top_over_the_lowest_form_eV": {"r²SCAN": 0.71}}, {"hop": 5, "between_forms": ["B", "E"], "atoms_that_move_A": [["H", 2.96]], "H_at_the_top": {"height_A": 1.0, "neighbours_A": {"Ni": [1.54, 1.54], "Si": [1.62]}, "next_atom_beyond_those_A": 2.41, "Voronoi_volume_A3": 9.2, "Bader_charge_e": -0.61}, "top_over_its_two_ends_eV": {"r²SCAN": [0.75, 0.18]}, "top_over_the_lowest_form_eV": {"r²SCAN": 0.75}}, {"hop": 6, "between_forms": ["B", "D"], "atoms_that_move_A": [["H", 2.94]], "H_at_the_top": {"height_A": 0.44, "neighbours_A": {"Ni": [1.51, 1.53], "Si": [1.71]}, "next_atom_beyond_those_A": 2.41, "Voronoi_volume_A3": 8.6, "Bader_charge_e": -0.44}, "top_over_its_two_ends_eV": {"r²SCAN": [0.75, 0.19]}, "top_over_the_lowest_form_eV": {"r²SCAN": 0.75}}, {"hop": 7, "between_forms": ["G", "C"], "atoms_that_move_A": [["H", 2.14]], "H_at_the_top": {"height_A": 0.25, "neighbours_A": {"Ni": [1.56, 1.78, 2.08], "Si": [1.79, 1.92]}, "next_atom_beyond_those_A": 2.37, "Voronoi_volume_A3": 7.0, "Bader_charge_e": -0.39}, "top_over_its_two_ends_eV": {"r²SCAN": [0.01, 0.64]}, "top_over_the_lowest_form_eV": {"r²SCAN": 0.93}}, {"hop": 8, "between_forms": ["F", "G"], "atoms_that_move_A": [["Si", 1.25], ["H", 1.11]], "H_at_the_top": {"height_A": 0.33, "neighbours_A": {"Ni": [1.58, 1.59], "Si": [1.81, 1.93]}, "next_atom_beyond_those_A": 2.33, "Voronoi_volume_A3": 7.1, "Bader_charge_e": -0.41}, "top_over_its_two_ends_eV": {"r²SCAN": [0.24, 0.02]}, "top_over_the_lowest_form_eV": {"r²SCAN": 0.94}}], "lowest_route_along_[010]": {"hops_in_a_repeat": 4, "repeat_A": {"[010]": 6.69, "[-101]": 0.0}, "highest_hop": 6, "migration_barrier_eV": {"r²SCAN": 0.75, "PBEsol": 0.87, "RPBE": 0.69}}, "lowest_route_along_[-101]": {"hops_in_a_repeat": 8, "repeat_A": {"[010]": 0.0, "[-101]": 7.56}, "highest_hop": 8, "migration_barrier_eV": {"r²SCAN": 0.94, "PBEsol": 0.94, "RPBE": 0.82}}}], "result": {"in the perfect crystal": {"migration_barrier_eV": {"r²SCAN": 0.27, "PBEsol": 0.33, "RPBE": 0.26}}, "along [010]": {"migration_barrier_eV": {"r²SCAN": 0.75, "PBEsol": 0.87, "RPBE": 0.69}}, "along [-101]": {"migration_barrier_eV": {"r²SCAN": 0.94, "PBEsol": 0.94, "RPBE": 0.82}}, "segregation_energy_eV_negative_if_bound": {"r²SCAN": -0.78, "PBEsol": -0.75, "RPBE": -0.68}, "easiest_top_over_the_lowest_state_in_the_perfect_crystal_eV": {"r²SCAN": -0.03, "PBEsol": 0.12, "RPBE": 0.01}, "easiest_direction_less_the_perfect_crystal_eV": {"r²SCAN": 0.48, "PBEsol": 0.54, "RPBE": 0.43}, "agreement": "The methods agree on the sign. In r²SCAN, PBEsol and RPBE the migration barrier is higher along the boundary. They span 0.11 eV, or 20% of the largest.", "with_the_segregation_energy_counted": {"about": "That difference plus the segregation energy is the change in the activation energy of the flux that this defect carries, while it's dilute and in equilibrium with the perfect crystal. A strongly bound one soon fills its sites, and then gains less. Another defect may carry more.", "easiest_direction_less_the_perfect_crystal_eV": {"r²SCAN": -0.3, "PBEsol": -0.21, "RPBE": -0.25}, "agreement": "The methods agree on the sign. In r²SCAN, PBEsol and RPBE that flux has a lower activation energy along the boundary. They span 0.09 eV, or 30% of the largest."}, "log10_rates": {"about": "The common logarithm of (kT/h) exp(−E/kT), per second, with that migration barrier as E. The prefactor is assumed, and entropies and correlation are left out, so it may be off by a few powers of ten. It's for a defect that is already there.", "at_100_C": {"easiest direction": {"r²SCAN": 2.8, "PBEsol": 1.1, "RPBE": 3.6, "spread": 2.5}, "perfect crystal": {"r²SCAN": 9.2, "PBEsol": 8.4, "RPBE": 9.4, "spread": 1.0}}, "at_400_C": {"easiest direction": {"r²SCAN": 7.5, "PBEsol": 6.6, "RPBE": 8.0, "spread": 1.4}, "perfect crystal": {"r²SCAN": 11.1, "PBEsol": 10.7, "RPBE": 11.2, "spread": 0.5}}}}, "structures": {"of": "H as an interstitial, at the boundary, relaxed in r²SCAN", "cell_A": [[6.6893, 7.5588, 0.0], [-6.6893, 7.5588, 0.0], [0.0, 0.0, 26.6576]], "boundary_at_z_A": 13.33, "symbols": "Si Si Ni Ni Ni Ni Ni Si Si Ni Ni Si Si Ni Ni Ni Ni Ni Si Si Si Si Ni Ni Ni Ni Ni Si Si Ni Ni Si Si Ni Ni Ni Ni Ni Si Si Si Si Si Si Si Si Ni Ni Ni Ni Ni Ni Ni Ni Si Si Si Si Si Si Si Si Ni Ni Ni Ni Ni Ni Ni Ni Si Si Si Si Si Si Ni Si Si Ni Ni Ni Ni Ni Si Si Si Si Ni Ni Ni Ni Ni Si Si Ni Si Si Si Si Si Si Ni Ni Ni Ni Ni Ni Ni Ni Si Si Si Si Si Si Si Si Ni Ni Ni Ni Ni Ni Ni Ni Si Si Si Si Si Si Si Si Si Si Si Si Ni Ni Ni Ni Ni Ni Ni Ni Si Si Si Si Si Si Si Si Ni Ni Ni Ni Ni Ni Ni Ni Si Si Si Si Si Si Ni Si Si Ni Ni Ni Ni Ni Si Si Si Si Ni Ni Ni Ni Ni Si Si Ni Si Si Si Si Si Si Ni Ni Ni Ni Ni Ni Ni Ni Si Si Si Si Si Si Si Si Ni Ni Ni Ni Ni Ni Ni Ni Si Si Si Si Si Si H", "lowest_form_A": [[2.51, 5.13, 0.21], [5.85, 4.46, 0.3], [0.57, 6.38, 0.34], [4.44, 6.38, 0.34], [0.96, 4.14, 1.7], [4.05, 4.14, 1.7], [2.51, 0.21, 1.78], [0.84, 1.82, 1.82], [4.18, 1.82, 1.82], [5.85, 0.26, 1.91], [5.85, 4.04, 24.75], [0.84, 5.6, 24.84], [4.18, 5.6, 24.84], [2.51, 3.99, 24.88], [0.96, 0.36, 24.96], [4.05, 0.36, 24.96], [4.44, 2.61, 26.31], [0.57, 2.6, 26.31], [5.85, 0.68, 26.36], [2.51, 1.35, 26.45], [2.51, 12.69, 0.21], [5.85, 12.02, 0.3], [0.57, 13.94, 0.34], [4.44, 13.94, 0.34], [0.96, 11.7, 1.7], [4.05, 11.7, 1.7], [2.51, 7.77, 1.78], [0.84, 9.38, 1.82], [4.18, 9.38, 1.82], [5.85, 7.82, 1.91], [5.85, 11.6, 24.75], [0.84, 13.16, 24.84], [4.18, 13.16, 24.84], [2.51, 11.55, 24.88], [0.96, 7.92, 24.96], [4.05, 7.92, 24.96], [4.44, 10.16, 26.31], [0.57, 10.16, 26.31], [5.85, 8.24, 26.36], [2.51, 8.91, 26.45], [0.83, 6.3, 2.58], [4.18, 6.3, 2.58], [5.85, 4.37, 3.19], [2.51, 4.4, 3.31], [2.51, 1.3, 3.83], [5.85, 1.3, 3.88], [0.83, 2.86, 4.02], [4.19, 2.86, 4.02], [2.51, 6.61, 4.13], [5.85, 6.57, 4.14], [4.18, 0.66, 5.46], [0.84, 0.66, 5.45], [5.85, 4.37, 5.5], [2.51, 4.37, 5.54], [4.18, 5.95, 5.69], [0.84, 5.95, 5.68], [4.19, 2.86, 6.29], [0.83, 2.86, 6.29], [5.85, 0.93, 7.03], [2.51, 0.93, 7.02], [5.85, 5.39, 7.63], [2.51, 5.4, 7.64], [4.18, 6.98, 7.82], [0.83, 6.98, 7.79], [5.86, 3.13, 7.87], [2.51, 3.14, 7.86], [0.83, 4.76, 9.18], [4.19, 4.77, 9.18], [5.84, 0.93, 9.3], [2.51, 0.92, 9.28], [0.83, 2.48, 9.45], [4.17, 2.49, 9.44], [4.2, 6.98, 10.12], [0.83, 6.96, 10.02], [5.84, 5.04, 10.74], [2.52, 5.07, 10.73], [0.83, 3.6, 11.44], [5.84, 1.98, 11.52], [2.48, 1.97, 11.5], [4.16, 3.54, 11.41], [5.98, 7.21, 11.63], [2.42, 7.22, 11.62], [2.7, 4.96, 12.98], [5.59, 4.94, 12.98], [0.84, 6.39, 13.13], [4.2, 6.88, 13.04], [4.17, 3.05, 13.6], [0.84, 2.89, 13.51], [5.64, 1.16, 13.68], [2.64, 1.21, 13.69], [5.95, 3.42, 15.03], [2.43, 3.45, 15.06], [4.2, 7.32, 15.24], [2.51, 5.76, 15.15], [5.85, 5.72, 15.16], [0.83, 7.36, 15.16], [2.52, 1.28, 15.94], [5.84, 1.26, 15.92], [0.84, 3.17, 16.64], [4.2, 3.19, 16.55], [4.19, 6.26, 17.21], [0.84, 6.26, 17.17], [5.85, 4.69, 17.37], [2.52, 4.7, 17.36], [4.19, 0.98, 17.48], [0.84, 0.96, 17.47], [2.5, 6.91, 18.79], [5.86, 6.91, 18.8], [0.83, 3.2, 18.87], [4.18, 3.2, 18.85], [2.51, 1.62, 19.02], [5.86, 1.61, 19.03], [2.51, 4.71, 19.63], [5.85, 4.7, 19.64], [0.83, 6.63, 20.36], [4.18, 6.64, 20.36], [0.84, 2.16, 20.98], [4.18, 2.17, 20.97], [2.51, 0.58, 21.12], [5.85, 0.58, 21.16], [0.84, 4.43, 21.21], [4.17, 4.43, 21.2], [5.85, 2.79, 22.52], [2.51, 2.83, 22.53], [0.83, 6.64, 22.63], [4.18, 6.64, 22.63], [5.85, 5.08, 22.78], [2.51, 5.08, 22.83], [2.51, 0.62, 23.34], [5.85, 0.59, 23.47], [0.83, 2.52, 24.07], [4.18, 2.52, 24.08], [0.83, 13.86, 2.58], [4.18, 13.86, 2.58], [5.85, 11.93, 3.19], [2.51, 11.96, 3.31], [2.5, 8.86, 3.83], [5.85, 8.86, 3.88], [0.83, 10.42, 4.03], [4.18, 10.42, 4.02], [2.51, 14.17, 4.13], [5.85, 14.13, 4.14], [4.17, 8.22, 5.46], [0.84, 8.21, 5.46], [5.85, 11.92, 5.5], [2.51, 11.92, 5.54], [4.18, 13.51, 5.69], [0.84, 13.51, 5.68], [4.18, 10.42, 6.29], [0.83, 10.41, 6.29], [5.85, 8.49, 7.02], [2.51, 8.49, 7.04], [5.85, 12.95, 7.63], [2.5, 12.96, 7.64], [4.18, 14.54, 7.82], [0.83, 14.54, 7.78], [5.85, 10.69, 7.85], [2.5, 10.69, 7.87], [0.83, 12.3, 9.19], [4.18, 12.33, 9.18], [5.85, 8.48, 9.28], [2.52, 8.49, 9.3], [0.83, 10.04, 9.5], [4.19, 10.05, 9.44], [4.16, 14.54, 10.12], [0.83, 14.51, 10.01], [5.84, 12.63, 10.73], [2.52, 12.6, 10.74], [0.83, 11.14, 11.54], [5.88, 9.53, 11.5], [2.52, 9.54, 11.52], [4.2, 11.1, 11.41], [5.94, 14.78, 11.62], [2.38, 14.77, 11.62], [2.77, 12.5, 12.98], [5.66, 12.51, 12.98], [0.84, 13.73, 13.11], [4.16, 14.44, 13.04], [4.19, 10.61, 13.6], [0.84, 10.07, 13.54], [5.72, 8.76, 13.69], [2.72, 8.72, 13.68], [5.93, 11.01, 15.06], [2.41, 10.98, 15.03], [4.16, 14.88, 15.24], [2.51, 13.28, 15.16], [5.84, 13.32, 15.15], [0.83, 14.88, 15.13], [2.52, 8.82, 15.92], [5.84, 8.84, 15.94], [0.84, 10.72, 16.63], [4.16, 10.75, 16.55], [4.18, 13.82, 17.21], [0.84, 13.82, 17.18], [5.84, 12.26, 17.36], [2.51, 12.25, 17.37], [4.18, 8.54, 17.48], [0.84, 8.52, 17.47], [2.5, 14.47, 18.79], [5.86, 14.46, 18.79], [0.83, 10.76, 18.87], [4.17, 10.76, 18.85], [2.5, 9.17, 19.02], [5.85, 9.17, 19.03], [2.51, 12.27, 19.63], [5.85, 12.26, 19.63], [0.83, 14.19, 20.37], [4.18, 14.2, 20.36], [0.84, 9.72, 20.98], [4.18, 9.73, 20.97], [2.51, 8.14, 21.12], [5.85, 8.14, 21.16], [0.84, 11.99, 21.21], [4.18, 11.99, 21.2], [5.85, 10.35, 22.52], [2.51, 10.39, 22.53], [0.83, 14.2, 22.63], [4.18, 14.2, 22.63], [5.85, 12.64, 22.77], [2.51, 12.64, 22.83], [2.51, 8.18, 23.34], [5.85, 8.15, 23.47], [0.83, 10.08, 24.08], [4.18, 10.08, 24.08], [0.84, 0.85, 13.89]], "top_of_the_easiest_route_A": [[2.51, 5.13, 0.21], [5.85, 4.46, 0.3], [0.57, 6.38, 0.34], [4.44, 6.38, 0.34], [0.96, 4.14, 1.7], [4.05, 4.14, 1.7], [2.51, 0.21, 1.78], [0.84, 1.82, 1.82], [4.18, 1.82, 1.82], [5.85, 0.26, 1.91], [5.85, 4.04, 24.75], [0.84, 5.6, 24.84], [4.18, 5.6, 24.84], [2.51, 3.99, 24.88], [0.96, 0.36, 24.96], [4.05, 0.36, 24.96], [4.44, 2.61, 26.31], [0.57, 2.6, 26.31], [5.85, 0.68, 26.36], [2.51, 1.35, 26.45], [2.51, 12.69, 0.21], [5.85, 12.02, 0.3], [0.57, 13.94, 0.34], [4.44, 13.94, 0.34], [0.96, 11.7, 1.7], [4.05, 11.7, 1.7], [2.51, 7.77, 1.78], [0.84, 9.38, 1.82], [4.18, 9.38, 1.82], [5.85, 7.82, 1.91], [5.85, 11.6, 24.75], [0.84, 13.16, 24.84], [4.18, 13.16, 24.84], [2.51, 11.55, 24.88], [0.96, 7.92, 24.96], [4.05, 7.92, 24.96], [4.44, 10.16, 26.31], [0.57, 10.16, 26.31], [5.85, 8.24, 26.36], [2.51, 8.91, 26.45], [0.83, 6.3, 2.58], [4.18, 6.3, 2.58], [5.85, 4.36, 3.19], [2.51, 4.4, 3.31], [2.5, 1.3, 3.83], [5.85, 1.3, 3.88], [0.83, 2.86, 4.02], [4.18, 2.86, 4.02], [2.51, 6.61, 4.13], [5.85, 6.57, 4.14], [4.17, 0.65, 5.45], [0.84, 0.65, 5.45], [5.85, 4.36, 5.5], [2.51, 4.36, 5.54], [4.18, 5.94, 5.67], [0.83, 5.95, 5.69], [4.18, 2.85, 6.29], [0.83, 2.85, 6.29], [5.86, 0.92, 7.02], [2.5, 0.93, 7.03], [5.85, 5.39, 7.63], [2.5, 5.4, 7.64], [4.18, 6.98, 7.78], [0.83, 6.98, 7.81], [5.85, 3.12, 7.86], [2.5, 3.13, 7.86], [0.83, 4.77, 9.18], [4.17, 4.74, 9.18], [5.86, 0.91, 9.29], [2.5, 0.91, 9.3], [0.83, 2.48, 9.44], [4.18, 2.47, 9.46], [4.18, 6.94, 10.01], [0.83, 6.97, 10.12], [5.85, 5.04, 10.72], [2.5, 5.04, 10.74], [0.83, 3.52, 11.43], [5.84, 1.96, 11.5], [2.54, 2.0, 11.45], [4.19, 3.58, 11.47], [5.74, 7.19, 11.62], [2.6, 7.22, 11.61], [2.26, 4.97, 12.98], [5.94, 4.86, 12.97], [0.83, 6.88, 13.04], [4.14, 6.35, 13.14], [4.23, 2.66, 13.52], [0.83, 3.12, 13.64], [6.07, 1.19, 13.68], [2.34, 1.35, 13.73], [5.77, 3.44, 15.06], [2.62, 3.47, 15.07], [4.18, 7.36, 15.15], [2.5, 5.77, 15.16], [5.84, 5.75, 15.15], [0.82, 7.32, 15.24], [2.52, 1.29, 15.96], [5.85, 1.27, 15.92], [0.83, 3.21, 16.54], [4.19, 3.18, 16.66], [4.18, 6.27, 17.18], [0.83, 6.27, 17.22], [5.87, 4.71, 17.36], [2.51, 4.71, 17.37], [4.19, 0.96, 17.48], [0.83, 1.0, 17.47], [2.51, 6.92, 18.79], [5.85, 6.92, 18.79], [0.83, 3.2, 18.84], [4.18, 3.21, 18.88], [2.51, 1.63, 19.02], [5.86, 1.62, 19.03], [2.51, 4.71, 19.63], [5.86, 4.71, 19.64], [0.83, 6.64, 20.36], [4.18, 6.64, 20.36], [0.84, 2.18, 20.97], [4.18, 2.17, 20.98], [2.51, 0.59, 21.12], [5.86, 0.59, 21.16], [0.84, 4.44, 21.2], [4.18, 4.43, 21.21], [5.85, 2.8, 22.52], [2.51, 2.83, 22.53], [0.83, 6.65, 22.63], [4.19, 6.64, 22.63], [5.85, 5.08, 22.78], [2.51, 5.08, 22.83], [2.51, 0.62, 23.34], [5.85, 0.59, 23.47], [0.83, 2.52, 24.07], [4.18, 2.52, 24.08], [0.83, 13.86, 2.58], [4.18, 13.86, 2.58], [5.85, 11.93, 3.19], [2.51, 11.96, 3.31], [2.51, 8.86, 3.83], [5.85, 8.86, 3.88], [0.83, 10.42, 4.02], [4.18, 10.42, 4.03], [2.5, 14.17, 4.13], [5.85, 14.13, 4.14], [4.17, 8.21, 5.45], [0.84, 8.21, 5.46], [5.85, 11.92, 5.5], [2.51, 11.92, 5.54], [4.18, 13.5, 5.67], [0.84, 13.51, 5.69], [4.18, 10.41, 6.29], [0.84, 10.42, 6.29], [5.85, 8.48, 7.02], [2.5, 8.48, 7.03], [5.85, 12.94, 7.62], [2.51, 12.95, 7.64], [4.18, 14.54, 7.78], [0.83, 14.53, 7.82], [5.85, 10.68, 7.86], [2.51, 10.69, 7.87], [0.83, 12.32, 9.18], [4.19, 12.29, 9.19], [5.86, 8.47, 9.29], [2.5, 8.48, 9.3], [0.83, 10.04, 9.45], [4.18, 10.03, 9.49], [4.2, 14.49, 10.0], [0.82, 14.52, 10.12], [5.86, 12.6, 10.74], [2.51, 12.56, 10.72], [0.82, 11.08, 11.42], [5.86, 9.5, 11.51], [2.51, 9.53, 11.51], [4.2, 11.12, 11.53], [5.73, 14.76, 11.63], [2.63, 14.73, 11.59], [2.3, 12.48, 12.97], [6.11, 12.52, 12.99], [0.69, 14.2, 13.12], [4.21, 13.79, 13.14], [4.18, 10.04, 13.53], [0.84, 10.63, 13.62], [6.09, 8.72, 13.68], [2.28, 8.73, 13.68], [5.73, 10.99, 15.04], [2.62, 10.99, 15.04], [4.17, 14.91, 15.13], [2.51, 13.3, 15.14], [5.84, 13.31, 15.16], [0.85, 14.89, 15.23], [2.5, 8.82, 15.92], [5.86, 8.84, 15.92], [0.85, 10.75, 16.55], [4.18, 10.73, 16.65], [4.18, 13.83, 17.17], [0.85, 13.84, 17.22], [5.85, 12.26, 17.37], [2.5, 12.27, 17.36], [4.19, 8.52, 17.47], [0.83, 8.55, 17.48], [2.52, 14.48, 18.79], [5.85, 14.47, 18.8], [0.84, 10.76, 18.84], [4.18, 10.76, 18.88], [2.51, 9.18, 19.02], [5.85, 9.17, 19.03], [2.51, 12.28, 19.63], [5.86, 12.27, 19.64], [0.84, 14.2, 20.36], [4.18, 14.2, 20.37], [0.84, 9.74, 20.97], [4.18, 9.73, 20.98], [2.51, 8.14, 21.12], [5.86, 8.15, 21.16], [0.84, 12.0, 21.2], [4.18, 11.99, 21.21], [5.85, 10.36, 22.52], [2.51, 10.39, 22.53], [0.83, 14.2, 22.63], [4.18, 14.2, 22.63], [5.85, 12.64, 22.78], [2.51, 12.64, 22.83], [2.51, 8.18, 23.34], [5.85, 8.15, 23.47], [0.83, 10.08, 24.08], [4.18, 10.08, 24.08], [-4.68, 7.69, 12.89]]}, "notes_on_the_results": {"doubts": ["For H as an interstitial, at the boundary: its lowest form also has Si of the clean cell over 0.7 Å from any site, as when the guest pushes an atom aside or takes its place."]}, "run_times": ["search for forms and paths on the learned potential PET-MAD (225 atoms): 14,405 s on 16 vCPUs (AMD EPYC).", "r²SCAN relaxations of forms, paths and saddles in the DFT code, 33 runs (225 atoms): 81 to 2,161 s each on 16 vCPUs (AMD EPYC, AMD EPYC 9755, Intel Xeon, Intel Xeon 6975P-C, Intel Xeon Platinum 8259CL, Intel Xeon Platinum 8375C).", "search for forms and paths on the learned potential PET-MAD, 15 runs (97 to 225 atoms): 3 to 4,218 s each on 8 vCPUs (AMD EPYC, Intel Xeon).", "r²SCAN single point, with a search for lower electronic states, in the DFT code, 14 runs (224 to 225 atoms): 55 to 65 s each on one H100.", "PBEsol stresses of the perfect crystal, for its lattice, in the DFT code (8 atoms): 54 s on 16 vCPUs (AMD EPYC).", "PBEsol single point, with a search for lower electronic states, in the DFT code, 7 runs (224 to 225 atoms): 33 to 39 s each on one H100.", "RPBE stresses of the perfect crystal, for its lattice, in the DFT code (8 atoms): 49 s on 16 vCPUs (AMD EPYC).", "RPBE single point, with a search for lower electronic states, in the DFT code, 7 runs (224 to 225 atoms): 35 to 50 s each on one H100.", "r²SCAN relaxations of forms, paths and saddles in the DFT code, 3 runs (97 atoms): 315 to 725 s each on 8 vCPUs (AMD EPYC, Intel Xeon).", "r²SCAN single point, with a search for lower electronic states, in the DFT code, 3 runs (96 to 97 atoms): 517 to 554 s each on 8 vCPUs (AMD EPYC).", "PBEsol single point, with a search for lower electronic states, in the DFT code, 3 runs (96 to 97 atoms): 187 to 748 s each on 8 vCPUs (AMD EPYC, Intel Xeon).", "RPBE single point, with a search for lower electronic states, in the DFT code, 3 runs (96 to 97 atoms): 316 to 719 s each on 8 vCPUs (AMD EPYC, AMD EPYC 9755, Intel Xeon)."]}